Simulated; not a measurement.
{"series": "The size of P on a site of N in crystals with a gap, at the charge +2", "what_changes": "the host", "about": "These values are gathered from the members' own records, and the series may have further members that aren't given here. A pair of members is compared in the methods that have both. The methods disagree on it if two put it in opposite orders, each by more than any stated margin, and it's otherwise too close to tell if one is within that margin. Signs are counted likewise. A percentage is null where the mean size is within the margin. Agreement between methods doesn't show that they're right.", "quantities": [{"quantity": "the relaxation volume with the Fermi level tied to the conduction band's edge, in Å³", "methods_and_checks": ["Plane-wave PAW DFT, from supercells' stresses, with each method on its own lattice. Against measurements, and as a share of their mean size, HSE06 missed the volumes of 12 dopants in Si, Ge, GaAs and diamond by 20% on average, the pressure shifts of 16 levels in Si, Ge, GaAs and InP by 19%, and the traceless dipoles of 6 defects in Si and diamond by 26%, with every clear sign right. Most of those levels' shifts are largely the band's own. No other host was checked, and so no oxide or nitride."], "members": [{"member": "wurtzite AlN", "HSE06": 27.7, "DD-r²SCAN": 27.7, "r²SCAN": 27.8}, {"member": "β-Si3N4", "HSE06": 17.0, "DD-r²SCAN": 17.0, "r²SCAN": 17.4}], "agreement": {"margin": 0.7, "all methods": {"on_each_member's_sign": {"agree": 2, "disagree": 0}, "on_each_pair's_order": {"agree": 1, "disagree": 0}}, "DD-r²SCAN against HSE06": {"on_each_member's_sign": {"agree": 2, "disagree": 0}, "on_each_pair's_order": {"agree": 1, "disagree": 0}, "mean_difference": 0.0, "mean_absolute_difference_as_percent_of_the_mean_size": 0.0, "mean_absolute_difference_in_changes_between_members_as_percent_of_their_mean_size": 0.0}, "r²SCAN against HSE06": {"on_each_member's_sign": {"agree": 2, "disagree": 0}, "on_each_pair's_order": {"agree": 1, "disagree": 0}, "mean_difference": 0.25, "mean_absolute_difference_as_percent_of_the_mean_size": 1.1, "mean_absolute_difference_in_changes_between_members_as_percent_of_their_mean_size": 2.8}}}]}